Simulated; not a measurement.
{"formula": "Li3IrH4", "space_group": "Cmcm", "property": "effective masses", "method": {"name": "r²SCAN without spin–orbit coupling or phonons, as the bare bands' conductivity masses, averaged over each edge's carriers at 300 K", "program": "The DFT code and BoltzTraP2 26.3.1", "known_error": "In our tests against HSE06 with spin–orbit coupling, r²SCAN's mean masses were 8% off for the electrons of 12 semiconductors and 13% off for the holes of nine, which were mostly too light."}, "notes": ["A carrier's mass is the harmonic mean over directions.", "The distance to the next band is the least at one k-point, among the states within 0.1 eV of the edge.", "Spin–orbit coupling on its heavy atoms can change the masses markedly.", "Coordinates of k are in the reciprocal axes of the conventional cell.", "The remaining notes are on the crystal's structure and ground state.", "The ground state's two gaps alone don't show whether spin–orbit coupling has inverted the bands.", "With spin–orbit coupling a gap in r²SCAN is usually too narrow, unless the bands are inverted, so it needn't be nearer the real one than the gap without."], "caution": "The crystal's structure or ground state is in some doubt; see the notes after the results.", "values": {"electron_mass_mₑ": 0.15, "electron_masses_by_direction_mₑ": {"along a": 0.055, "along b": 0.83, "along c": 1.2}, "electron_density_of_states_mass_mₑ": 0.56, "effective_density_of_conduction_states_at_300_K_per_cm3": 1.1e+19, "conduction_bottom_at": "near k = (0.53, 0, 0)", "distance_to_the_next_conduction_band_eV": 0.35, "hole_mass_mₑ": 0.28, "hole_masses_by_direction_mₑ": {"along a": 0.093, "along c": 17, "along b": 25}, "hole_density_of_states_mass_mₑ": 6.8, "effective_density_of_valence_states_at_300_K_per_cm3": 4.5e+20, "valence_top_at": "near k = (0.5, 0.11, 0)", "distance_to_the_next_valence_band_eV": 0.0}, "structure": {"cell": {"a": 3.809, "b": 8.893, "c": 8.71}, "sites": [["Li", "4c", 0, 0.0145, 0.25], ["Li", "8f", 0, 0.3311, 0.0739], ["Ir", "4c", 0, 0.7062, 0.25], ["H", "8f", 0, 0.1636, 0.6115], ["H", "8f", 0, 0.4323, 0.6212]], "relaxed_in": "r²SCAN", "starting_structure": "a guess, made by putting other elements into another crystal's structure, and relaxing or resizing it with learned potentials"}, "ground_state": {"method": "r²SCAN", "program": "dft", "energy_above_hull_meV_per_atom": 10, "magnetic_order": "none"}, "notes_on_the_results": {"notes": ["The remaining notes are on the crystal's structure and ground state.", "In r²SCAN, a gap as narrow as this crystal's is often half the real one, or less."]}, "run_times": {"this_property": ["r²SCAN single point with band energies, 6 runs (16 atoms, 180 k-points): from 5 s (bands at 78 k-points) to 7 s (bands at 320 k-points) on 16 vCPUs, summing to 34 s.", "r²SCAN single point with band energies (16 atoms, 180 k-points, bands at 1 k-point): 5 s on 4 vCPUs (Intel Xeon).", "BoltzTraP2, band interpolation and Boltzmann transport (16 atoms, 4 bands, 669 irreducible k-points): 27 s on 4 vCPUs (Intel Xeon).", "Together these used 11 vCPU-minutes."]}}